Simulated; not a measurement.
{"formula": "La2Ir3Sn", "space_group": "R-3m", "property": "orbital make-up of the electronic states", "method": {"name": "r²SCAN, with Löwdin's projections of the states", "program": "our DFT code", "known_error": "In our tests on 61 crystals, our DFT code and VASP agreed within 0.05 eV on a centre and 1 point on a share nine times in ten, but another choice of orbitals often changes a share by 10 to 60% of itself, and typically moves a centre by 0.1 eV, or by 0.3 for an early metal's d and 0.7 for a metal's p."}, "notes": ["Our DFT code projects the states on free atoms' orbitals, made orthogonal by Löwdin's method, and our own script averages over energy, so counts and shares are approximate.", "A shell's centre is the mean energy of the middle 80% of its filled states, over all its element's atoms, and its marks are the means around their 10% and 90% points. Its count includes its share of the bonds, so a formally empty shell has one too.", "Energies are from the Fermi level, and states are counted down to −12 eV, or −17 for La 5d, Sn 5s and Sn 5p. A shell may have gaps between its marks, so its centre is a mean and needn't be a level. Weight in a distant band can pull a mark far out, and the centre too.", "Densities of states are of both spins, and are converged to about 5%, except beside narrow peaks and in dips. Those at the Fermi level are averaged over about 0.1 eV, so beside a steep edge they take in its tail.", "The rest of the states lies in shells that aren't named, such as most elements' outer s, or in no orbital, as between the atoms. Most metals' empty p shells aren't projected on, so their neighbours' counts and shares take in part of that weight.", "The d shell of La is wide enough to take in part of the neighbours' states, so its weight in the filled states and at the Fermi level can be too high.", "The f shell of La is empty in the free atom, so its count is mixed in from other states, and its weight in the filled states and at the Fermi level depends much on the projection.", "These states are calculated without spin–orbit coupling, which would split Ir 5d and Sn 5p."], "structure": {"cell": {"a": 5.779, "c": 12.737}, "sites": [["La", "6c", 0, 0, 0.3753], ["Ir", "9d", 0.5, 0, 0.5], ["Sn", "3a", 0, 0, 0]], "relaxed_in": "r²SCAN", "starting_structure": "a guess, made by putting other elements into a known structure and scaling its cell"}, "values": {"filled_shells": {"La 5d": {"electrons_per_atom": 2.2, "centre_eV": -2.85, "lower_mark_eV": -6.2, "upper_mark_eV": -0.6}, "La 4f": {"electrons_per_atom": 0.2, "centre_eV": -1.93, "lower_mark_eV": -4.0, "upper_mark_eV": -0.3}, "Ir 5d": {"electrons_per_atom": 8.0, "centre_eV": -2.52, "lower_mark_eV": -4.3, "upper_mark_eV": -0.9}, "Sn 5s": {"electrons_per_atom": 1.2, "centre_eV": -8.61, "lower_mark_eV": -9.6, "upper_mark_eV": -3.8}, "Sn 5p": {"electrons_per_atom": 2.7, "centre_eV": -3.8, "lower_mark_eV": -6.1, "upper_mark_eV": -1.0}}, "states_at_the_fermi_level_per_eV_per_atom": 0.68, "mean_states_per_eV_per_atom_in_ranges_from_the_fermi_level": {"−1.5 to 0 eV": 0.9, "−0.3 to 0 eV": 0.6, "0 to 0.3 eV": 0.57, "0 to 1.5 eV": 0.55}, "shares_at_the_fermi_level_percent": {"Ir 5d": 37, "La 5d": 31, "Sn 5p": 7, "La 4f": 5, "Sn 5s": 2, "the rest": 18}, "states_at_the_fermi_level_per_eV_per_atom_of_its_element": {"La 5d": 0.62, "La 4f": 0.1, "Ir 5d": 0.49, "Sn 5s": 0.089, "Sn 5p": 0.3}}, "ground_state": {"method": "r²SCAN", "program": "our DFT code", "energy_above_hull_meV_per_atom": 110, "magnetic_order": "none"}, "notes_on_the_results": {"notes": ["Within 1.5 eV of the Fermi level the density of states, per eV and atom and averaged over about 0.1 eV, is highest (1.37) at −1.20 eV. Within 1.5 eV of the Fermi level it is lowest (0.44) at +0.90 eV."]}, "run_times": {"this_property": ["Our DFT code, r²SCAN single point with density of states (6 atoms, 8×8×8 k-mesh, 14×14×14 k-mesh for the density of states): 16 s on 16 vCPUs (AMD EPYC)."]}}